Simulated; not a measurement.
{"title": "Diffusion of Ru through Pd₂Si, as an interstitial", "method": "Plane-wave PAW DFT in our DFT code, in a neutral periodic cell of the ideal crystal, of fixed size, at 0 K, with no zero-point energy or spin–orbit coupling. The learned potential PET-OMat-S 1.0 proposed starting structures, and gives none of the values. r²SCAN relaxed them with quicker settings: a 2×2×2 k-mesh, a smearing of 0.2 eV, coarser grids, larger cores for a host's late metals, and plane waves that fade out around 390 eV. r²SCAN's energies are single points at those structures, on a 6×6×5 mesh (interpolated from a coarser one) with that cutoff at 450 eV and a search for lower electronic and magnetic states, and are extrapolated from a smearing of 0.1 eV to none. PBEsol, RPBE and optB86b-vdW gave single points on the coarse mesh, with spin only where r²SCAN has moments and with those structures stretched to each one's own lattice, and take r²SCAN's correction for the mesh.", "search": "The potential found 14 forms and tried 80 paths between them. r²SCAN then made 16 relaxations, screened the saddles that could matter by single points, and made 8 climbing-image elastic bands, from bent starts. No saddle's vibrations were calculated. The search lets the guest push out a host atom that stays near, but adds no other defect to the ideal crystal. This is diffusion through the perfect lattice, while in a real film grain boundaries are often much faster.", "definitions": "The migration barrier is the highest saddle of the lowest path found on which the guest can travel without end, over the defect's lowest form. The highest saddle over the guest's own element is the solution energy plus the barrier. The guest comes from hexagonal close-packed Ru. A relaxation volume is by how much the defect would swell the crystal at a fixed shape (which the bulk modulus also assumes), and directions are on the conventional cell's three axes.", "known_errors": "Interstitials' barriers in compounds haven't been checked against measurements. In tests, a final mesh 1.6 times as dense moved 9 barriers by 0.01 eV on average (0.4% of their size, and 0.03 eV at most), and 21 vacancies' formation energies by 0.03 eV on average (1.4% of their size, and 0.13 eV at most). Cells of twice the size moved 14 barriers by 0.09 eV on average (3.0% of their size, and 0.39 eV at most), and 12 vacancies' formation energies by 0.07 eV on average (2.3% of their size, and 0.29 eV at most). VASP in our DFT code's place moved 7 barriers by 0.01 eV on average (0.3% of their size, and 0.02 eV at most), and 4 vacancies' formation energies by 0.01 eV on average (0.3% of their size, and 0.02 eV at most). The search can miss a lower path or form. Of 53 routes that a test searched again, twice as hard and with other potentials, 4 ended with a saddle or a resting form over 0.1 eV lower, and 2 with one that much higher, by up to 23% of the barrier. ", "host": {"name": "Pd₂Si", "structure": "Fe₂P type", "space_group": "P-62m (189)", "r²SCAN lattice constants, Å": [6.468, 6.468, 3.505], "r²SCAN bulk modulus, GPa": 194, "supercell": "108 sites, at least 11.2 Å from their images", "formation energy, eV per atom": {"r²SCAN": -0.69, "PBEsol": -0.76, "RPBE": -0.66, "optB86b-vdW": -0.67}, "r²SCAN mean Bader charges, e": {"Pd": -0.38, "Si": 0.77}, "r²SCAN chemical potentials, in eV from the pure elements'": {"Pd-rich": {"Pd": 0.0, "Si": -2.08}, "Si-rich": {"Pd": -1.04, "Si": 0.0}}}, "no_result": "The highest saddle of the lowest path wasn't converged in r²SCAN.", "the lowest form, in r²SCAN": {"form": "The guest is on a site of Pd, 0.1 Å from its centre. Empty or shared site: Pd (2.9 Å from the guest). An atom of Pd (2.9 Å from the guest) lies off the sites, 2.35 Å from an atom of Si. An atom of Pd (3.0 Å from the guest) lies off the sites, 2.38 Å from an atom of Si.", "guest's nearest atoms' distances, Å": {"Si": [2.34, 2.37, 2.37, 2.4], "Pd": [2.9, 2.9, 2.93, 2.93, 2.95, 2.97, 2.99, 3.01]}, "guest's Bader charge, e": -0.62, "guest's Bader volume, Å³": 16.6, "guest's moment, μB": 0.0, "relaxation volume, Å³": 17.3, "atoms around the guest (x y z from it, Å)": "Si 2.25 -0.38 0.51; Si -0.95 1.41 1.64; Si -0.94 -2.17 0.16; Si -0.74 1.42 -1.79; Pd 1.01 -2.05 1.78; Pd 1.64 1.63 1.75; Pd -2.12 -0.76 -1.87; Pd 0.38 -2.26 -1.83; Pd -2.33 -0.70 1.66; Pd 2.24 -0.42 -1.90; Pd -0.11 2.99 0.03; Pd -2.63 1.46 -0.18; Pd 1.70 2.14 -1.82; Pd -0.05 -0.04 3.38"}, "run_times": ["r²SCAN relaxation of the perfect supercell, in our DFT code (108 atoms): 83 s on 16 vCPUs (AMD EPYC).", "r²SCAN single points at the full cutoff, on the fine mesh with a search for lower electronic states, and on the coarse mesh, in our DFT code, 7 runs (108 to 109 atoms): 27 to 42 s each on one H100.", "single points in PBEsol, RPBE, optB86b-vdW, in our DFT code, 2 runs (108 to 109 atoms): 11 to 69 s each on one H100.", "relaxations of a reference crystal or molecule in each functional, in our DFT code, 8 runs (1 to 9 atoms): 6 to 83 s each on 8 vCPUs (AMD EPYC, Intel Xeon).", "a search for forms and paths with the learned potential PET-OMat-S 1.0, which only proposes structures, 2 runs (109 atoms): 1,179 to 1,481 s each on 8 vCPUs (AMD EPYC).", "a stretch of the search for the lowest path, which is many r²SCAN relaxations and elastic bands, in our DFT code (109 atoms): 889 s on one H100."]}